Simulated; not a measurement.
{"series": "Paramagnetic pairs with an interstitial O in 4H-SiC, at the charge -1", "what_changes": "its partner (a small v is a vacancy)", "about": "These values are gathered from the members' own records, and the series may have further members that aren't given here. A pair of members is compared in the methods that have both. The methods disagree on it if two put it in opposite orders, each by more than any stated margin, and it's otherwise too close to tell if one is within that margin. Signs are counted likewise. A percentage is null where the mean size is within the margin. Agreement between methods doesn't show that they're right.", "quantities": [{"quantity": "the principal hyperfine coupling of ¹³C, for the shell and along the axis where it's largest in HSE06, in MHz", "methods_and_checks": ["These are calculated by DFT in VASP, in HSE06, a dielectric-dependent PBE0, r²SCAN and PBEsol, all at HSE06's static structure, with no spin–orbit coupling. Even in the hybrids, a small isotropic part can be off by tens of per cent or more for that reason, as each record's tests on radicals show. Each cell has one k-point. For the same spin density a coupling goes as 1/S. Against measured couplings, HSE06's median error in size was 7% for nuclei other than transition-metal guests' own, which passed our check, and 39% for those, which missed it: d³ and d⁵ ions were too small, and the d⁷ and d⁸ ions of Co, Ni and Cu too large."], "members": [{"member": "Be_Si, S = 1/2", "note": "on the quasi-cubic site of Si", "HSE06": 212.0, "DD-PBE0": 200.0, "r²SCAN": 268.0, "PBEsol": 172.0}, {"member": "C_i, S = 1/2", "HSE06": 150.0, "DD-PBE0": 141.0, "r²SCAN": 196.0, "PBEsol": 120.0}, {"member": "Mg_Si, S = 1/2", "note": "on the quasi-cubic site of Si", "HSE06": 207.0, "DD-PBE0": 195.0, "r²SCAN": 260.0, "PBEsol": 165.0}, {"member": "O_i, S = 1/2", "note": "never the lowest charge; perhaps not the lowest state", "HSE06": 226.0, "DD-PBE0": 214.0, "r²SCAN": 284.0, "PBEsol": 185.0}, {"member": "Si_C, S = 1/2", "note": "on the hexagonal site of C; never the lowest charge", "HSE06": 39.1, "DD-PBE0": 37.8, "r²SCAN": 43.3, "PBEsol": 35.1}, {"member": "Ti_Si, S = 1/2", "note": "on the quasi-cubic site of Si; its one k-point may be rough; the PAW file's error in its metal's a is large; never the lowest charge", "HSE06": 26.4, "DD-PBE0": 26.8, "r²SCAN": 27.6, "PBEsol": 24.6}, {"member": "v_Si, S = 1/2", "note": "on the hexagonal site of Si", "HSE06": 244.0, "DD-PBE0": 229.0, "r²SCAN": 290.0, "PBEsol": 187.0}], "agreement": {"margin": 1.0, "all methods": {"on_each_member's_sign": {"agree": 7, "disagree": 0}, "on_each_pair's_order": {"agree": 21, "disagree": 0}}, "DD-PBE0 against HSE06": {"on_each_member's_sign": {"agree": 7, "disagree": 0}, "on_each_pair's_order": {"agree": 21, "disagree": 0}, "mean_difference": -8.7, "mean_absolute_difference_as_percent_of_the_mean_size": 5.6, "mean_absolute_difference_in_changes_between_members_as_percent_of_their_mean_size": 6.5}, "r²SCAN against HSE06": {"on_each_member's_sign": {"agree": 7, "disagree": 0}, "on_each_pair's_order": {"agree": 21, "disagree": 0}, "mean_difference": 37.8, "mean_absolute_difference_as_percent_of_the_mean_size": 23.9, "mean_absolute_difference_in_changes_between_members_as_percent_of_their_mean_size": 25.8}, "PBEsol against HSE06": {"on_each_member's_sign": {"agree": 7, "disagree": 0}, "on_each_pair's_order": {"agree": 21, "disagree": 0}, "mean_difference": -30.8, "mean_absolute_difference_as_percent_of_the_mean_size": 19.5, "mean_absolute_difference_in_changes_between_members_as_percent_of_their_mean_size": 23.2}}}, {"quantity": "the principal hyperfine coupling of ²⁹Si, for the shell and along the axis where it's largest in HSE06, in MHz", "methods_and_checks": ["These are calculated by DFT in VASP, in HSE06, a dielectric-dependent PBE0, r²SCAN and PBEsol, all at HSE06's static structure, with no spin–orbit coupling. Even in the hybrids, a small isotropic part can be off by tens of per cent or more for that reason, as each record's tests on radicals show. Each cell has one k-point. For the same spin density a coupling goes as 1/S. Against measured couplings, HSE06's median error in size was 7% for nuclei other than transition-metal guests' own, which passed our check, and 39% for those, which missed it: d³ and d⁵ ions were too small, and the d⁷ and d⁸ ions of Co, Ni and Cu too large."], "members": [{"member": "Be_Si, S = 1/2", "note": "on the quasi-cubic site of Si", "HSE06": -52.2, "DD-PBE0": -53.8, "r²SCAN": -55.8, "PBEsol": -57.1}, {"member": "C_i, S = 1/2", "HSE06": -118.0, "DD-PBE0": -118.0, "r²SCAN": -121.0, "PBEsol": -118.0}, {"member": "Mg_Si, S = 1/2", "note": "on the quasi-cubic site of Si", "HSE06": -65.4, "DD-PBE0": -66.8, "r²SCAN": -69.0, "PBEsol": -69.0}, {"member": "O_i, S = 1/2", "note": "never the lowest charge; perhaps not the lowest state. In PBEsol this coupling differs between the one k-point and a mesh by 15% of the larger.", "HSE06": -35.4, "DD-PBE0": -37.7, "r²SCAN": -38.7, "PBEsol": -43.0}, {"member": "Si_C, S = 1/2", "note": "on the hexagonal site of C; never the lowest charge", "HSE06": -238.0, "DD-PBE0": -228.0, "r²SCAN": -243.0, "PBEsol": -210.0}, {"member": "Ti_Si, S = 1/2", "note": "on the quasi-cubic site of Si; its one k-point may be rough; the PAW file's error in its metal's a is large; never the lowest charge. In PBEsol this coupling differs between the one k-point and a mesh by 61% of the larger.", "HSE06": -12.6, "DD-PBE0": -14.8, "r²SCAN": -15.9, "PBEsol": -18.9}, {"member": "v_Si, S = 1/2", "note": "on the hexagonal site of Si", "HSE06": 33.7, "DD-PBE0": 30.0, "r²SCAN": 33.1, "PBEsol": 22.0}], "agreement": {"margin": 1.0, "all methods": {"on_each_member's_sign": {"agree": 7, "disagree": 0}, "on_each_pair's_order": {"agree": 21, "disagree": 0}}, "DD-PBE0 against HSE06": {"on_each_member's_sign": {"agree": 7, "disagree": 0}, "on_each_pair's_order": {"agree": 21, "disagree": 0}, "mean_difference": -0.171, "mean_absolute_difference_as_percent_of_the_mean_size": 3.8, "mean_absolute_difference_in_changes_between_members_as_percent_of_their_mean_size": 4.4}, "r²SCAN against HSE06": {"on_each_member's_sign": {"agree": 7, "disagree": 0}, "on_each_pair's_order": {"agree": 21, "disagree": 0}, "mean_difference": -3.2, "mean_absolute_difference_as_percent_of_the_mean_size": 4.0, "mean_absolute_difference_in_changes_between_members_as_percent_of_their_mean_size": 1.4}, "PBEsol against HSE06": {"on_each_member's_sign": {"agree": 7, "disagree": 0}, "on_each_pair's_order": {"agree": 21, "disagree": 0}, "mean_difference": -0.871, "mean_absolute_difference_as_percent_of_the_mean_size": 11.2, "mean_absolute_difference_in_changes_between_members_as_percent_of_their_mean_size": 13.0}}}]}